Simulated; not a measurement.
{"material": "amorphous Ge₃₅Sb₇Te₃₁.₉S₂₆.₁", "family": "chalcogenide glasses", "design": {"Ge": 35, "As": 0, "Sb": 7, "Si": 0, "Ga": 0, "chalcogens": {"Te": 55, "S": 45}}, "nominal_atomic_percent": {"Ge": 35, "Sb": 7, "Te": 31.9, "S": 26.1}, "method": "One small cell of this glass, which a learned potential quenched from the melt. r²SCAN-D3 in the DFT code relaxed the atoms without spin, in a cell whose volume the potential had set, and HSE06 was run on the result. A gap lies between a cell's highest filled and lowest empty levels at Γ. The gap without tail states leaves about four orbitals per hundred atoms out of each band. The formation energy is from the elements' crystals, with no correction. The quench is many orders of magnitude faster than any real melt's, and the glass has no hydrogen or pores, so a deposited film may be denser or lighter. This composition may crystallise or unmix when it is really melted. In tests r²SCAN-D3 lowered the potential's resting cells by 20 to 75 meV/atom, so the potential's structures are approximate.", "check_against_measurements": "None of these values has been checked against measurements.", "atoms_in_the_cell": {"Ge": 28, "S": 21, "Sb": 6, "Te": 26}, "shows_crystalline_order": false, "formation_energy_ev_per_atom": -0.062, "r2scan_gap_ev": 0.654, "r2scan_gap_without_tail_states_ev": 1.258, "hse06_gap_ev": 0.947, "hse06_gap_without_tail_states_ev": 1.629, "relaxation": {"converged": true, "steps": 26, "energy_change_ev": -2.422, "largest_force_left_ev_per_angstrom": 0.036}, "structure_from_the_learned_potential": {"cubic_cell_side_angstrom": 13.464, "positions_angstrom": {"Ge": [[8.903, 0.848, 12.213], [3.429, 12.316, 13.133], [8.019, 12.036, 1.931], [2.083, 12.847, 9.775], [1.012, 8.571, 3.012], [1.466, 6.935, 6.044], [10.088, 11.129, 5.792], [5.77, 12.659, 9.267], [13.027, 1.778, 7.644], [6.895, 12.475, 5.601], [5.774, 11.402, 0.354], [4.289, 9.597, 10.378], [1.581, 0.604, 2.757], [3.193, 5.834, 10.447], [4.424, 1.708, 4.437], [3.329, 3.953, 2.019], [8.922, 2.997, 7.715], [6.362, 9.679, 3.625], [11.72, 8.542, 5.496], [11.864, 2.453, 10.023], [4.317, 7.112, 3.667], [6.648, 2.179, 1.346], [10.403, 9.927, 12.386], [2.389, 7.979, 12.797], [5.923, 5.321, 8.421], [3.815, 2.324, 8.997], [11.34, 12.185, 9.861], [7.632, 5.155, 3.07]], "S": [[1.849, 1.214, 8.265], [3.689, 5.673, 8.256], [8.466, 10.014, 2.971], [11.547, 12.226, 7.343], [10.484, 10.028, 10.158], [2.703, 8.581, 4.734], [2.403, 2.028, 1.204], [1.425, 7.121, 10.822], [0.299, 3.771, 6.761], [10.473, 2.34, 6.104], [6.6, 3.885, 10.031], [6.745, 1.024, 12.867], [4.141, 0.446, 10.524], [2.488, 0.623, 4.792], [3.817, 3.862, 4.215], [5.423, 0.811, 2.615], [6.127, 7.946, 4.977], [5.271, 11.457, 4.43], [13.069, 4.389, 10.39], [13.209, 6.988, 4.347], [2.652, 10.474, 11.837]], "Sb": [[10.693, 6.566, 0.497], [11.739, 4.446, 5.585], [8.45, 5.333, 10.824], [8.69, 6.964, 6.72], [0.397, 3.6, 12.578], [0.372, 11.412, 6.613]], "Te": [[7.137, 4.618, 6.076], [10.29, 5.351, 8.547], [12.732, 10.721, 4.049], [9.034, 0.244, 9.672], [6.572, 10.78, 11.329], [12.434, 8.765, 0.142], [5.129, 8.984, 1.451], [1.85, 11.713, 1.728], [8.554, 8.138, 12.955], [12.744, 3.638, 2.936], [12.488, 0.938, 3.195], [9.016, 13.302, 4.271], [13.463, 8.756, 7.639], [10.15, 12.333, 0.18], [1.708, 5.957, 1.428], [7.854, 10.793, 7.322], [9.843, 6.711, 3.186], [8.882, 2.828, 2.501], [4.955, 7.163, 11.858], [3.706, 11.201, 8.118], [9.994, 3.263, 12.341], [13.286, 0.923, 11.777], [7.038, 7.663, 8.928], [3.082, 3.497, 11.588], [5.611, 4.541, 0.774], [5.845, 1.202, 6.634]]}}, "structure_relaxed_by_dft": {"cubic_cell_side_angstrom": 13.464, "positions_angstrom": {"Ge": [[9.074, 0.602, 12.043], [3.56, 12.351, 13.075], [7.887, 11.984, 2.112], [1.841, 12.86, 9.322], [1.156, 9.187, 2.856], [1.367, 6.87, 5.342], [10.225, 10.807, 6.387], [5.625, 12.914, 9.331], [12.68, 1.97, 7.416], [7.265, 12.392, 5.699], [5.713, 11.208, 0.498], [4.283, 9.691, 10.174], [1.647, 0.561, 2.734], [3.018, 6.117, 10.696], [4.65, 1.453, 4.207], [3.52, 3.859, 2.058], [8.575, 3.265, 7.535], [6.846, 9.453, 3.716], [11.536, 8.389, 4.997], [11.922, 2.601, 10.05], [4.079, 7.09, 3.56], [6.921, 2.037, 1.122], [10.397, 9.798, 12.402], [2.372, 8.534, 12.861], [5.604, 5.449, 8.614], [3.364, 2.466, 8.971], [11.651, 12.045, 10.148], [8.325, 3.888, 3.799]], "S": [[1.494, 1.382, 7.953], [3.418, 5.887, 8.467], [8.841, 9.913, 2.941], [11.913, 11.992, 7.718], [10.77, 9.85, 10.244], [2.692, 8.778, 4.633], [2.349, 2.11, 1.234], [1.27, 7.377, 11.093], [13.25, 4.172, 7.052], [9.918, 3.132, 5.516], [6.251, 3.825, 10.016], [6.895, 0.826, 12.674], [3.726, 0.517, 10.339], [2.97, 0.04, 4.48], [3.869, 3.542, 4.247], [5.478, 0.722, 2.246], [6.175, 8.311, 5.482], [5.988, 11.54, 4.016], [12.854, 4.658, 10.548], [13.153, 7.25, 3.646], [2.644, 10.642, 11.662]], "Sb": [[10.518, 6.457, 0.7], [11.661, 4.95, 5.381], [8.226, 5.246, 10.811], [8.156, 7.417, 6.747], [0.324, 3.726, 12.582], [0.466, 10.783, 6.912]], "Te": [[6.627, 4.897, 6.264], [10.03, 5.299, 8.638], [12.875, 10.911, 4.251], [9.349, 0.009, 9.587], [6.477, 10.915, 11.341], [12.221, 8.762, 0.504], [5.424, 8.626, 1.738], [1.437, 11.933, 1.236], [8.562, 8.007, 12.816], [12.951, 3.895, 3.118], [12.793, 1.184, 3.795], [9.641, 13.033, 5.021], [13.167, 8.086, 7.329], [10.269, 12.199, 0.093], [2.298, 6.1, 1.67], [7.765, 10.778, 7.669], [9.149, 6.405, 3.159], [9.307, 2.143, 2.041], [4.811, 7.297, 12.1], [3.906, 11.427, 7.866], [10.092, 3.062, 12.103], [13.409, 1.057, 11.76], [6.871, 7.637, 9.307], [2.961, 3.647, 11.529], [5.849, 4.363, 0.92], [6.084, 1.233, 6.371]]}}, "run_times": ["a learned potential's quench at 0.5 K/ps in LAMMPS, 4 melts to a run, 4 runs (399 to 401 atoms): 8,792 to 9,009 s each on 4 vCPUs (AMD EPYC).", "a learned potential's quench of 6 small cells in LAMMPS (81 atoms): 309 s on 4 vCPUs (AMD EPYC).", "r²SCAN-D3 relaxation, 6 runs (78 to 82 atoms): 78 to 334 s each on 16 vCPUs (AMD EPYC, Intel Xeon).", "r²SCAN-D3 single point, 6 runs (78 to 82 atoms): 8 to 14 s each on 16 vCPUs (AMD EPYC).", "HSE06 single point, 6 runs (78 to 82 atoms): 26 to 42 s each on 16 vCPUs (AMD EPYC)."]}